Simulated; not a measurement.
{"reaction": "RuO(NH2)2F2 + NH3 → RuO(NH2)3F + HF", "what": "Protolysis in the gas: the NH2 of NH3 takes the place of F on Ru, and that leaves with its H.", "about": "One reaction of two uncharged molecules in the gas. The first is a precursor for atomic layer or chemical vapour deposition, a fragment of one or the product of its earlier exchanges, and the other a co-reactant, etchant, by-product or radical that it may meet. Such reactions run where doses overlap, and are only analogues of those on a surface. The reaction was listed by rule, so the same pair may react faster in another way, and its molecules may never have been made. Each is taken as a monomer, though some, such as BH3 and many of Al's, dimerise. Formulas show which atoms are joined, and no multiple bonds.", "method": {"program": "PySCF 2.15.1, in Gaussian basis sets with density fitting. Elements beyond Kr have scalar-relativistic core potentials, and lighter ones no relativity.", "search": "The learned potential OrbMol-v2 searched each molecule's shapes, conformers and spins. It sought the path from random guesses with the bonds half made, and by drawing the free molecules together, and followed each saddle down on both sides. Isomers of one complex are taken to interconvert freely.", "structures": "The lowest few forms of each molecule and the lowest path's saddles were relaxed in ωB97X-D3(BJ), in def2-TZVP with def2-SVP on C and H. So were that path's intermediates, and the reactants' complex and the deepest one where the potential binds them by over 34 kJ/mol, in one whole spin. That functional also gave the harmonic vibrations (by finite differences), the dipoles, the Mayer bond orders and the Hirshfeld charges, whose free atoms are spherical, spin-restricted Hartree–Fock ones. A structure that is marked as repeated is ωB97X-V's instead, as are its vibrations.", "energies": "Single points on those structures in def2-TZVPD, with no counterpoise correction. ωB97M-V is the main method, and each molecule has the spin that is lowest in it. Open shells are unrestricted, and so is a singlet saddle, pair's complex or molecule with a partly filled d shell, where ωB97X-D3(BJ) finds that lower. Those states were tested for stability only in that functional, from which the others start. The d⁰ molecules of Cr, Ru and Os were tested too, unless a doubt says otherwise, but are taken as open shells only where all four functionals prefer that by 8 kJ/mol or more, since exact exchange favours it. Other singlet molecules are restricted and untested. r²SCAN has no exact exchange, and usually puts barriers too low. Spin–orbit coupling is left out, but for the levels of free O, OH and halogen atoms, which are from separate first-order PBE0 runs in our DFT code.", "CCSD(T)": "On restricted Hartree–Fock orbitals with a frozen core, in def2-TZVPP, plus MP2's change on going to def2-QZVPP. It isn't extrapolated to a complete basis. Transition metals' outer s and p shells, and the d shells of Ga to Br and In to I, are correlated in these valence bases with no counterpoise correction, which overbinds their saddles and complexes (by up to 26 kJ/mol, or 39%, in a few tests in MP2).", "thermal_terms": "Ideal gases at 1 bar, of rigid rotors with unscaled harmonic vibrations, each in one conformer. The entropy of modes under about 100 cm⁻¹ is damped by Grimme's formula. All the methods share these terms.", "rates": "Transition-state theory from the free reactants over each saddle, with Eckart's tunnelling. That is in series with their meeting, as hard spheres 5 Å across, and with the products' parting, by detailed balance with such a meeting (or for a single product, with its falling apart at kT/h). They're forward rates, in the limit of high pressure, with any complex in a steady state. An error of 10 kJ/mol changes one eightfold at 300 °C. The shared entropies' error can be tenfold too, and isn't in the spread."}, "known_errors": ["Against measurements on small molecules, ωB97M-V missed three of our five marks. Its reaction enthalpies are off by 7 kJ/mol on average (8%) in 27 cases with no transition metal, which passed, and by 20 (24%) in 14 with one, which missed. Its 16 rates of abstraction are off threefold on average, which passed. Its 12 other rates are off twentyfold, and their changes between like cases by 106%, which missed. The worst are its only two of transition metals: Ti(NMe2)4 with NH3 is ten million times too slow, for no known reason, and Fe(CO)4 with H2, which changes spin, 20,000 times too fast. Its 20 activation energies are off by 7 kJ/mol (42%), which missed. In that order CCSD(T), which lacks that Ti case, is off by 6%, 16%, elevenfold, eightfold and 21%. Four more cases have no calculated rate. Nearly all the rates are of silanes and germanes, and none is of Mo, W, Ru, Rh or Ir, nor of an exchange between centres, a silylation, an addition to an oxo or a transfer of O.", "In 47 random cases with a rate, most of them small, a separate search from other random starts gave one over ten times higher in 1 (2%), by 300,000 times, and over ten times lower in 2.", "DFT refines only the potential's lowest saddle for a stage, unless that fails. "], "molecules": {"RuO(NH2)2F2": {"spin": "singlet", "reacting_bonds": ["Ru–F 1.89 Å, order 0.78"], "charges_e": ["Ru +0.87"], "dipole_D": 2.12, "symmetry_number": 2}, "NH3": {"spin": "singlet", "reacting_bonds": ["H–N 1.01 Å, order 1.00"], "dipole_D": 1.7, "symmetry_number": 3}, "RuO(NH2)3F": {"spin": "singlet", "reacting_bonds": ["Ru–N 1.88 Å, order 1.07"], "charges_e": ["Ru +0.82"], "dipole_D": 4.77, "symmetry_number": 1}, "HF": {"spin": "singlet", "reacting_bonds": ["H–F 0.93 Å, order 0.97"], "dipole_D": 1.9, "symmetry_number": 1}}, "reaction_enthalpy_at_298_K_kJ_mol": {"ωB97M-V": 8.1, "PW6B95-D3(BJ)": 2.7, "PBE0-D3(BJ)": -3.1, "r²SCAN-D4": 5.7, "CCSD(T)": -9.0, "range": "17.1 kJ/mol, of values near zero", "signs": "differ"}, "of_which_zero_point_kJ_mol": -1.6, "reaction_entropy_at_298_K_J_mol_K": -6.5, "ωB97M-V_reaction_free_energy_at_1_bar_kJ_mol": {"100 °C": 10.5, "200 °C": 10.9, "300 °C": 11.1, "400 °C": 11.1}, "paths": [{"whole_spin": "singlet", "tries": 312, "path": "The lowest found. A lower one may exist.", "stages": [{"repeated": "So it was repeated in ωB97X-V, which gave any structure and vibrations here. ", "saddle_between": "the reactants' complex and the products' complex, by descents in DFT", "imaginary_mode_cm-1": "560i", "enthalpy_over_the_free_reactants_at_298_K_kJ_mol": {"ωB97M-V": 27.5, "PW6B95-D3(BJ)": 28.1, "PBE0-D3(BJ)": 20.5, "r²SCAN-D4": 14.5, "CCSD(T)": 18.3, "range": "13.6 kJ/mol, 62% of their mean size", "signs": "agree"}, "of_which_zero_point_kJ_mol": 2.2, "entropy_at_298_K_J_mol_K": -158.2, "parting": ["Ru–F 2.46 Å, order 0.29", "H–N 1.19 Å, order 0.59"], "forming": ["Ru–N 2.05 Å, order 0.73", "H–F 1.24 Å, order 0.40"], "charge_on_the_first_reactants_atoms_e": -0.15, "structure_Å": "Ru 0.00 0.00 0.00; F 0.17 -0.14 2.44; F -0.63 -1.78 -0.13; N -1.76 0.33 0.64; H -1.81 0.77 1.56; H -2.29 -0.53 0.67; N 1.66 -0.86 0.33; H 2.12 -0.60 1.20; H 1.54 -1.87 0.32; O 0.08 0.62 -1.49; N 0.67 1.64 1.04; H 1.62 1.90 0.83; H 0.06 2.45 0.97; H 0.52 0.96 2.00"}], "lowest_complexes_found": [{"what": "the reactants' complex", "enthalpy_over_the_free_reactants_at_298_K_kJ_mol": {"ωB97M-V": -24.8, "PW6B95-D3(BJ)": -23.8, "PBE0-D3(BJ)": -27.0, "r²SCAN-D4": -25.4, "range": "3.2 kJ/mol, 13% of their mean size", "signs": "agree"}, "entropy_at_298_K_J_mol_K": -109.5, "parting": ["Ru–F 1.90 Å, order 0.73", "H–N 1.02 Å, order 0.98"], "forming": ["Ru–N 4.10 Å, order 0.00", "H–F 2.21 Å, order 0.02"], "charge_on_the_first_reactants_atoms_e": -0.07}]}], "rates": {"°C": [100, 200, 300, 400], "log10_rate_constant_cm3_per_molecule_and_s": {"ωB97M-V": [-18.4, -17.5, -16.8, -16.3], "PW6B95-D3(BJ)": [-18.5, -17.5, -16.9, -16.4], "PBE0-D3(BJ)": [-17.5, -16.7, -16.2, -15.8], "r²SCAN-D4": [-16.6, -16.0, -15.6, -15.3], "CCSD(T)": [-17.1, -16.5, -16.0, -15.6], "range": [1.9, 1.5, 1.3, 1.1]}, "ωB97M-V_log10_chance_per_collision": [-9.2, -8.3, -7.7, -7.2], "ωB97M-V_limited_at_300_°C_by": "a saddle", "ωB97M-V_tunnelling_factor_at_the_highest_saddle": [1.2, 1.1, 1.1, 1.1]}, "run_times": ["search over shapes, conformers and spins, with the learned potential OrbMol-v2, 4 runs (2 to 12 atoms): 12 to 63 s each on 4 vCPUs (AMD EPYC).", "ωB97X-D3(BJ) relaxations and vibrations, and single points in four functionals, in PySCF, 2 runs (10 to 12 atoms): 1,216 to 1,791 s each on 8 vCPUs (AMD EPYC).", "ωB97X-D3(BJ) relaxations and vibrations, and single points in four functionals, in PySCF, 2 runs (2 to 4 atoms): 10 to 16 s each on 4 vCPUs (AMD EPYC).", "search for a reaction's path, with the learned potential OrbMol-v2, 2 runs (14 atoms): 242 to 703 s each on 16 vCPUs (AMD EPYC, Intel Xeon).", "ωB97X-D3(BJ) saddle search and vibrations, and single points in four functionals, in PySCF (14 atoms): 3,372 s on 8 vCPUs (AMD EPYC).", "ωB97X-V saddle search and vibrations, and single points in four functionals, in PySCF (14 atoms): 4,275 s on 32 vCPUs (Intel Xeon).", "ωB97X-D3(BJ) relaxation of a complex, its vibrations, and single points in four functionals, in PySCF (14 atoms): 1,169 s on 8 vCPUs (AMD EPYC).", "CCSD(T) in a triple-zeta basis, and MP2 in that and a quadruple-zeta one, in PySCF, 3 runs (10 to 14 atoms): 1,258 to 3,249 s each on 16 vCPUs (AMD EPYC).", "CCSD(T) in a triple-zeta basis, and MP2 in that and a quadruple-zeta one, in PySCF, 2 runs (2 to 4 atoms): 4 to 8 s each on 4 vCPUs (AMD EPYC)."]}